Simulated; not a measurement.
{"property": "cleavage", "host": "LiF", "host_structure": "rock-salt", "plane": "(2 1 0)", "series": ["The cleavage of rock-salt LiF", "The cleavage of rock-salt crystals on (2 1 0)"], "definition": "The work of separation is the energy to part the crystal at a cut, per unit area, and so is the sum of the two new faces' energies. The rigid one moves the two sides apart with no atom relaxed, and the traction is its slope with the opening. The cut is the one with the lowest relaxed work that was found in the plane's own cell, and the lowest work also counts any wider cell that was searched. Griffith's toughness is the stress intensity at which a sharp mode-I crack on this plane releases the lowest work, by anisotropic elasticity in plane strain. It is given as a range over the directions of the crack's front. It leaves out lattice trapping and plastic flow, so a ductile metal's real toughness is far higher. The z axis is the plane's normal, so a slab's upper face is (2 1 0).", "method": "r²SCAN in VASP 6.6.1 (a patched build), on 36 atoms that are 16.1 Å thick, in a cell of 3.99 × 4.89 Å at 66°, with about 12.5 Å of vacuum once they're apart. The learned potential PET-MAD ranked 2 cuts of the plane's own cell, and searched the lowest for other forms, in 34 relaxations from shakes and bursts of heat. It searched 2 doubled cells likewise, for reconstructions and stepped cuts, in 1924 more. r²SCAN then relaxed the starts that are listed, and every value and structure here is DFT's. No atom was added or removed, and a reconstruction of a longer period would be missed. Proposed forms in which a layer peels off were left out, since in a metastable crystal they begin another phase. So were clean faces on which the search's heat or hard shakes had put an atom on another element's site, or sunk one metal below another, which takes diffusion. The slab's middle, with 8 of its atoms, was held as in the crystal. The rest was relaxed on 12 k-points, and the energy is on 27 k-points, with Gaussian smearing of 0.07 eV and, where its faces differ, a dipole correction. A relaxation had that only if the slab has a gap and its two vacuum levels differ by over 1 eV. The closed cell has the same points in the plane, and its cut was opened by lengthening its third vector. All values are from plane waves to 600 eV and the PAW datasets Li_sv_GW and F_GW_new. Stresses were corrected for the basis's Pulay stress. Moments, parallel on each face, were tried on the atoms that lose bonds, in the rigid cut and in any low slab with a gap under 0.6 eV. A magnetic state is given if it's over 4 meV lower, so where moments are just setting in, a traction can be too high by a few per cent of the peak. PBEsol and r²SCAN+rVV10 repeated the key energies, and the traction at r²SCAN's peak, as single points on its structures, strained to their own lattices, but for r²SCAN+rVV10, which is on r²SCAN's. HSE06 repeated the relaxed work on the unstrained structures and 12 k-points, with r²SCAN's change to the finer mesh added. The other functionals had the starting moments of r²SCAN's magnetic states, and tried no others. Bader's charges are from critic2. Neighbours are listed out to 2.43 Å, or to 1.22 times the nearest one's distance if that is more, and gaps are those on the k-mesh. There is no spin–orbit coupling, zero-point motion or temperature.", "known_errors": "On the cases calculated so far, the main method missed its check against published measurements, most of them taken from abstracts or at second hand: Griffith's toughness was off by 31% (0.18 MPa√m) at the median of 37 measured planes of brittle crystals, and too low in 25, and the order was right in 92% of the pairs whose measurements differ by over 30%. The plane of lowest toughness was one that is seen to cleave most readily in 36 of 47 crystals. In a sample of planes, a finer k-mesh or a thicker slab moved the work by under 1%, but by 3% where a face reconstructs deeply. Single points in a second code, our DFT code, on the same structures gave most works within 2%, and all within about 4%. With dispersion a slab still attracts its images: twice the vacuum raised such functionals' works by up to 0.013 J/m², which is 3% of a layered crystal's. A harder search of the wider cells was then added wherever a wider form competes, except in metallic elements, but such a plane may have a still lower one. The traction is that of the cut of the lowest rigid work, and on the learned potential another cut's peak is over 10% lower in 4% of planes.", "rigid_work_of_separation_J_per_m2": {"r2SCAN": 1.691, "PBEsol": 1.487, "r2SCAN+rVV10": 1.937}, "relaxed_work_of_separation_J_per_m2": {"r2SCAN": 1.432, "PBEsol": 1.215, "r2SCAN+rVV10": 1.68, "HSE06": 1.14}, "relaxed_work_of_separation_in_a_wider_cell_J_per_m2": {"r2SCAN": 1.264, "PBEsol": 1.044, "r2SCAN+rVV10": 1.525, "HSE06": 0.961}, "agreement_on_the_lowest_work": "The methods span 0.564 J/m², or 47% of their mean size.", "peak_traction_GPa": {"r2SCAN": 12.5, "PBEsol": 11.2, "r2SCAN+rVV10": 13.4}, "agreement_on_the_traction": "The methods span 2.2 GPa, or 18% of their mean size.", "opening_at_the_peak_r2SCAN_ang": 0.45, "Griffith_toughness_r2SCAN_MPa_sqrt_m": [0.428, 0.441], "stiffness_along_the_normal_r2SCAN_GPa": 161, "cut": {"bonds_broken_in_the_cell": "6 Li–F of 1.99 Å", "outermost_atoms": "1 Li + 1 F on both faces", "gap_between_its_atomic_planes_ang": 0.89, "bonds_broken_per_nm2": 33.7, "rigid_work_per_broken_bond_r2SCAN_eV": 0.31}, "perfect_crystal_r2SCAN": {"space_group": "Fm-3m (225)", "conventional_cell_to_which_the_indices_refer": {"a_ang": 3.989}, "gap_eV": 10.31, "atoms": [{"element": "Li", "neighbours_ang": "6 F at 1.995", "bader_charge_e": 0.91}, {"element": "F", "neighbours_ang": "6 Li at 1.995", "bader_charge_e": -0.91}]}, "rigid_opening_r2SCAN": {"columns": ["opening_ang", "energy_J_per_m2", "traction_GPa", "gap_eV"], "rows": ["0 | 0.0 | 0.04 | 10.32", "0.15 | 0.064 | 7.78 | 10.14", "0.3 | 0.211 | 11.3 | 9.85", "0.45 | 0.39 | 12.5 | 9.49", "0.51 | 0.465 | 12.3 | 9.34", "0.6 | 0.576 | 12.4 | 9.1", "0.8 | 0.807 | 10.8 | 8.61", "1.05 | 1.05 | 8.51 | 8.06", "1.4 | 1.298 | 5.65 | 7.47", "1.9 | 1.504 | 2.83 | 6.93", "2.6 | 1.63 | 1.34 | 6.57", "3.6 | 1.678 | 0.33 | 6.5", "apart | 1.691 | – | 6.92"]}, "starts_on_the_coarser_mesh_r2SCAN": [{"start": "the rigid cut", "work_J_per_m2": 1.43, "ended": "as the one given"}, {"start": "a shake of the best", "work_J_per_m2": 1.43}, {"start": "the potential's lowest", "cells": 2, "work_J_per_m2": 1.26, "ended": "as the one given"}, {"start": "the potential's lowest", "cells": 2, "cut": "another, which is stepped", "work_J_per_m2": 1.26}, {"start": "a shake of the best", "cells": 2, "work_J_per_m2": 1.26}], "relaxed_slab_r2SCAN": {"slab_gap_eV": 7.61, "ionisation_energy_of_the_highest_filled_level_which_may_be_a_surface_state_eV": 8.12, "outermost_atoms_of_either_face": [{"element": "F", "depth_ang": 0.0, "moved_outwards_ang": 0.01, "moved_sideways_ang": 0.14, "neighbours_ang": "1 Li at 1.877, 1 Li at 1.969, 2 Li at 1.998", "bader_charge_e": -0.91}, {"element": "Li", "depth_ang": 0.11, "moved_outwards_ang": -0.09, "moved_sideways_ang": 0.17, "neighbours_ang": "1 F at 1.834, 1 F at 1.932, 2 F at 1.998", "bader_charge_e": 0.92}, {"element": "F", "depth_ang": 0.95, "moved_outwards_ang": -0.05, "moved_sideways_ang": 0.01, "neighbours_ang": "1 Li at 1.834, 1 Li at 1.909, 1 Li at 1.972, 2 Li at 1.996", "bader_charge_e": -0.91}, {"element": "Li", "depth_ang": 1.0, "moved_outwards_ang": -0.09, "moved_sideways_ang": 0.06, "neighbours_ang": "1 F at 1.877, 1 F at 1.912, 1 F at 1.963, 2 F at 1.996", "bader_charge_e": 0.91}, {"element": "Li", "depth_ang": 1.67, "moved_outwards_ang": 0.12, "moved_sideways_ang": 0.01, "neighbours_ang": "1 F at 1.909, 1 F at 1.969, 2 F at 1.995, 1 F at 2.060, 1 F at 2.095", "bader_charge_e": 0.91}], "structure": {"cell_ang": [[3.989, 0.0, 0.0], [1.995, 4.46, 0.0], [0.0, 0.0, 27.7]], "atoms_ang": ["Li 0.000 -2.510 6.344", "F -1.995 6.380 6.238", "Li 0.000 -5.409 7.234", "F -1.995 3.577 7.192", "Li 0.000 -8.037 7.913", "F -1.995 0.879 7.952", "Li 0.000 -10.698 8.950", "F -1.995 -1.796 8.948", "Li 0.000 -13.379 9.812", "F -1.995 -4.457 9.813", "Li 0.000 -16.066 10.706", "F -1.995 -7.143 10.702", "Li 0.000 -18.730 11.600", "F -1.995 -9.813 11.602", "Li 0.000 -21.410 12.494", "F -1.995 -12.489 12.494", "Li 0.000 -24.086 13.387", "F -1.995 -15.165 13.387", "Li 0.000 -26.762 14.279", "F -1.995 -17.841 14.279", "Li 0.000 -29.438 15.171", "F -1.995 -20.517 15.171", "Li 0.000 -32.117 16.065", "F -1.995 -23.193 16.063", "Li 0.000 -34.782 16.960", "F -1.995 -25.863 16.963", "Li 0.000 -37.469 17.853", "F -1.995 -28.549 17.852", "Li 0.000 -40.149 18.715", "F -1.995 -31.211 18.717", "Li 0.000 -42.811 19.752", "F -1.995 -33.885 19.713", "Li 0.000 -45.439 20.431", "F -1.995 -36.583 20.473", "Li 0.000 -48.338 21.321", "F -1.995 -39.387 21.427"]}}, "slab_in_the_wider_cell_r2SCAN": {"cell": "3.99 × 8.92 Å", "sort": "a reconstruction of the same cut", "slab_gap_eV": 7.66, "ionisation_energy_of_the_highest_filled_level_which_may_be_a_surface_state_eV": 8.14, "outermost_atoms_of_either_face": [{"element": "F", "depth_ang": 0.0, "neighbours_ang": "1 Li at 1.919, 1 Li at 1.932, 2 Li at 1.998", "bader_charge_e": -0.92}, {"element": "Li", "depth_ang": 0.11, "neighbours_ang": "2 F at 1.876, 2 F at 1.998", "bader_charge_e": 0.92}, {"element": "F", "depth_ang": 0.87, "neighbours_ang": "1 Li at 1.874, 1 Li at 1.915, 2 Li at 1.996, 1 Li at 2.045", "bader_charge_e": -0.91}, {"element": "Li", "depth_ang": 0.92, "neighbours_ang": "2 F at 1.930, 1 F at 1.980, 2 F at 1.996", "bader_charge_e": 0.91}, {"element": "Li", "depth_ang": 1.71, "neighbours_ang": "2 F at 1.918, 3 F at 1.999", "bader_charge_e": 0.91}], "structure": {"cell_ang": [[3.989, 0.0, 0.0], [0.0, 8.921, 0.0], [0.0, 0.0, 27.7]], "atoms_ang": ["Li 0.000 -2.590 6.323", "F -1.995 6.376 6.279", "Li 0.000 -5.165 7.112", "F -1.995 3.681 7.110", "Li 0.000 -8.106 8.094", "F -1.995 0.854 8.037", "Li 0.000 -10.686 8.961", "F -1.995 -1.771 8.968", "Li 0.000 -13.380 9.811", "F -1.995 -4.463 9.809", "Li 0.000 -16.043 10.694", "F -1.995 -7.130 10.689", "Li 0.000 -18.726 11.618", "F -1.995 -9.807 11.615", "Li 0.000 -21.410 12.494", "F -1.995 -12.489 12.494", "Li 0.000 -24.086 13.386", "F -1.995 -15.165 13.386", "Li 0.000 -26.762 14.278", "F -1.995 -17.841 14.278", "Li 0.000 -29.438 15.170", "F -1.995 -20.517 15.170", "Li 0.000 -32.121 16.046", "F -1.995 -23.199 16.050", "Li 0.000 -34.804 16.971", "F -1.995 -25.876 16.975", "Li 0.000 -37.467 17.853", "F -1.995 -28.543 17.856", "Li 0.000 -40.161 18.704", "F -1.995 -31.236 18.697", "Li 0.000 -42.742 19.570", "F -1.995 -33.860 19.628", "Li 0.000 -45.683 20.553", "F -1.995 -36.687 20.554", "Li 0.000 -48.258 21.342", "F -1.995 -39.382 21.386", "Li 1.995 4.666 5.511", "F 0.000 13.552 5.405", "Li 1.995 -0.876 7.217", "F 0.000 8.069 7.160", "Li 1.995 -3.520 8.077", "F 0.000 5.414 8.077", "Li 1.995 -6.267 8.765", "F 0.000 2.663 8.795", "Li 1.995 -8.906 9.832", "F 0.000 0.005 9.845", "Li 1.995 -11.591 10.727", "F 0.000 -2.672 10.728", "Li 1.995 -14.284 11.579", "F 0.000 -5.359 11.581", "Li 1.995 -16.949 12.494", "F 0.000 -8.029 12.494", "Li 1.995 -19.625 13.386", "F 0.000 -10.705 13.386", "Li 1.995 -22.302 14.278", "F 0.000 -13.381 14.278", "Li 1.995 -24.978 15.170", "F 0.000 -16.057 15.170", "Li 1.995 -27.643 16.086", "F 0.000 -18.727 16.084", "Li 1.995 -30.336 16.938", "F 0.000 -21.414 16.937", "Li 1.995 -33.021 17.833", "F 0.000 -24.091 17.820", "Li 1.995 -35.660 18.899", "F 0.000 -26.749 18.870", "Li 1.995 -38.407 19.588", "F 0.000 -29.499 19.588", "Li 1.995 -41.051 20.447", "F 0.000 -32.155 20.505", "Li 1.995 -46.593 22.153", "F 0.000 -37.637 22.260"]}}, "run_times": ["r²SCAN relaxation of the crystal, in VASP (2 atoms): 60 s on 16 vCPUs (AMD EPYC).", "a search of cuts and their faces on the learned potential PET-MAD (36 atoms): 150 s on 16 vCPUs (AMD EPYC).", "r²SCAN relaxation of a slab, in VASP, 5 runs (36 to 72 atoms): 1,017 to 6,012 s each on 32 vCPUs (AMD EPYC, Intel Xeon).", "r²SCAN relaxation of a slab, from a shake, in VASP, 2 runs (36 to 72 atoms): 5,309 to 6,056 s each on 32 vCPUs (AMD EPYC).", "r²SCAN single point of the closed cell, in VASP, 2 runs (36 atoms): 79 to 109 s each on 32 vCPUs (AMD EPYC).", "r²SCAN single point of a slab, in VASP, 7 runs (36 to 72 atoms): 196 to 768 s each on 32 vCPUs (AMD EPYC).", "r²SCAN single point of a partly opened cut, in VASP, 11 runs (36 atoms): 95 to 210 s each on 32 vCPUs (AMD EPYC, Intel Xeon).", "PBEsol relaxation of the crystal, in VASP (2 atoms): 10 s on 16 vCPUs (AMD EPYC).", "PBEsol single point of the closed cell, in VASP (36 atoms): 41 s on 32 vCPUs (AMD EPYC).", "PBEsol single point of a slab, in VASP, 4 runs (36 to 72 atoms): 110 to 607 s each on 32 vCPUs (AMD EPYC, Intel Xeon).", "PBEsol single point of a partly opened cut, in VASP (36 atoms): 87 s on 32 vCPUs (AMD EPYC).", "r²SCAN+rVV10 single point of the closed cell, in VASP (36 atoms): 74 s on 32 vCPUs (AMD EPYC).", "r²SCAN+rVV10 single point of a slab, in VASP, 4 runs (36 to 72 atoms): 195 to 821 s each on 32 vCPUs (AMD EPYC, Intel Xeon).", "r²SCAN+rVV10 single point of a partly opened cut, in VASP (36 atoms): 208 s on 32 vCPUs (AMD EPYC).", "HSE06 single point of the closed cell, in VASP (36 atoms): 947 s on 32 vCPUs (AMD EPYC).", "HSE06 single point of a slab, in VASP, 3 runs (36 to 72 atoms): 1,881 to 3,959 s each on 32 vCPUs (AMD EPYC, Intel Xeon).", "a search of faces in a wider cell on the learned potential PET-MAD, 4 runs (72 atoms): 1,015 to 3,548 s each on 16 vCPUs (AMD EPYC, Intel Xeon).", "r²SCAN phonons and stiffness of the unstrained crystal, in VASP (32 atoms): 266 s on 32 vCPUs (Intel Xeon)."]}